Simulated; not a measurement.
{"formula": "La2NH3", "space_group": "C2/m", "property": "orbital make-up of the electronic states", "method": {"name": "r²SCAN, with Löwdin's projections of the states", "program": "our DFT code", "known_error": "In our tests on 61 crystals, our DFT code and VASP agreed within 0.05 eV on a centre and 1 point on a share nine times in ten, but another choice of orbitals often changes a share by 10 to 60% of itself, and typically moves a centre by 0.1 eV, or by 0.3 for an early metal's d and 0.7 for a metal's p."}, "notes": ["Our DFT code projects the states on free atoms' orbitals, made orthogonal by Löwdin's method, and our own script averages over energy, so counts and shares are approximate.", "A shell's centre is the mean energy of the middle 80% of its filled states, over all its element's atoms, and its marks are the means around their 10% and 90% points. Its count includes its share of the bonds, so a formally empty shell has one too.", "What a shell has below the lowest energy that is counted, as in the 2s bands of N, O and F, is left out, so its count can be short.", "Energies are from the valence-band top, and states are counted down to −12 eV. A shell may have gaps between its marks, so its centre is a mean and needn't be a level. Weight in a distant band can pull a mark far out, and the centre too.", "The shares of the highest filled and the lowest empty state are means over any states that are degenerate with them. Those within 0.3 eV can differ, since a flatter band nearby can outweigh that state.", "The rest of the states lies in shells that aren't named, such as most elements' outer s, or in no orbital, as between the atoms. Most metals' empty p shells aren't projected on, so their neighbours' counts and shares take in part of that weight.", "The d shell of La is wide enough to take in part of the neighbours' states, so its weight in the filled states can be too high.", "The f shell of La is empty in the free atom, so its count is mixed in from other states, and its weight in the filled states depends much on the projection.", "r²SCAN puts the empty f levels of La too low, so their share of the lowest empty states can be too high.", "The remaining notes are on the crystal's structure and ground state.", "The gap in r²SCAN is typically 20 to 30% too narrow, by our tests."], "caution": "The crystal's structure or ground state is in some doubt; see the notes after the results.", "structure": {"cell": {"a": 13.685, "b": 4.052, "c": 7.13, "beta": 99.89}, "sites": [["La", "4i", 0.1095, 0, 0.3878], ["La", "4i", 0.3775, 0, 0.1405], ["N", "4i", 0.0665, 0, 0.6967], ["H", "4i", 0.1954, 0, 0.0868], ["H", "4i", 0.3128, 0, 0.4558], ["H", "4i", 0.4343, 0, 0.8212]], "relaxed_in": "r²SCAN", "starting_structure": "a guess, made by putting other elements into another crystal's structure, and relaxing or resizing it with learned potentials"}, "values": {"filled_shells": {"La 5d": {"electrons_per_atom": 1.6, "centre_eV": -1.79, "lower_mark_eV": -5.5, "upper_mark_eV": -0.6}, "La 4f": {"electrons_per_atom": 0.2, "centre_eV": -0.97, "lower_mark_eV": -3.8, "upper_mark_eV": -0.3}, "N 2p": {"electrons_per_atom": 3.8, "centre_eV": -0.87, "lower_mark_eV": -1.7, "upper_mark_eV": -0.3}, "H 1s": {"electrons_per_atom": 1.2, "centre_eV": -2.16, "lower_mark_eV": -3.3, "upper_mark_eV": -0.8}}, "shares_within_0.3_eV_of_the_valence_band_top_percent": {"N 2p": 63, "H 1s": 12, "La 5d": 11, "La 4f": 9, "the rest": 5}, "shares_within_0.3_eV_of_the_conduction_band_bottom_percent": {"La 5d": 82, "La 4f": 6, "N 2p": 5, "H 1s": 2, "the rest": 4}, "shares_of_the_highest_filled_state_percent": {"N 2p": 72, "La 4f": 10, "La 5d": 7, "H 1s": 6, "the rest": 6}, "shares_of_the_lowest_empty_state_percent": {"La 5d": 84, "N 2p": 5, "La 4f": 4, "H 1s": 2, "the rest": 5}}, "ground_state": {"method": "r²SCAN", "program": "our DFT code", "energy_above_hull_meV_per_atom": 0, "magnetic_order": "none"}, "notes_on_the_results": {"notes": ["The remaining notes are on the crystal's structure and ground state.", "Learned potentials relaxed some other structures of this formula and put them higher, and DFT didn't calculate them, so one may still be lower."]}, "run_times": {"this_property": ["Our DFT code, r²SCAN single point with density of states (12 atoms, 196 k-points, 1,568-point k-mesh for the density of states): 17 s on 16 vCPUs (AMD EPYC)."]}}